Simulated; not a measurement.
{"material": "Pm-3m NiAl(110) on Fdd2 Au₂O₃(110)", "family": "metals on semiconductors and insulators", "design": {"substrate": "Au2O3", "film": "NiAl", "fit": 1}, "method": "One abrupt interface between two stoichiometric slabs in vacuum, at 0 K, with the film strained to the substrate. Indices are on the axes of each space group's standard setting. Each crystal was relaxed beforehand in r²SCAN+rVV10 in VASP. The learned potential PET-MAD ranked its faces and endings, and with D3 chose the arrangement, and but for magnetic metals and some other magnets set the film's thinning and inner displacements and each slab's far face, which DFT holds as they are. r²SCAN+rVV10 in our DFT code (PAW, 480 eV, dipole correction) relaxed up to 6 Å on each side of the interface, and the same atoms of each slab alone, for up to three pairs of endings. The values are those of the pair with the highest work of separation less the cost of its two cuts, which is the potential's less what the bare slabs gain in DFT. Band edges are those of the unstrained bulk crystals in HSE06, plus any spin–orbit shift from r²SCAN in VASP, lined up by the atoms' potentials in each slab's middle, and followed to the interface along any field there.", "check_against_measurements": {"summary": "The barriers were compared with published measurements on 249 pairs, whatever face was measured and with a pair's two barriers related by its measured gap, and were 0.45 eV off for electrons and 0.53 for holes (root mean square), with the largest misses on wide gaps. Their differences between two substrates under one metal beat predicting none, though for electrons only narrowly without the gaps of over 5 eV, but those between two metals on one substrate didn't: they were 0.44 eV off against 0.38, though 70% of those measured at 0.2 eV or more had the right sign. The works were compared with those of 62 pairs, mostly from liquid drops on ceramics or glass and then raised by 28% (the median by which the solid metals' calculated surface energies exceed their liquids' measured surface tensions), and were 0.76 J/m² too high on average, most of all on nitrides, SiC and diamond, and their differences were worse than predicting none (1.04 against 0.54 J/m²). The dipole is unchecked. Where two metals' barriers were calculated to differ by 0.65 eV or more, the measured difference was typically a third of that, so a ranking of metals is the calculation's, and may not hold in real contacts. The 25 electron barriers that were calculated at 0.6 eV or less, with 1.5 eV or more for holes, were 0.5 eV too low on average. About a fifth of the library was added after this comparison: most of its magnets, ordered alloys and semimetals, every crystal of over 24 atoms, and those with Pr, Nd or a noble gas. Eleven electron barriers with those metals, seven of them Cr's, were then 0.77 eV off, or 0.43 without Cr on BN, which was 2.2 eV too low. Three more were stopped unfinished.", "properties": {"electron barrier": {"bar": "missed, with an error in a change of substrate of 0.63 eV, against a bar of 0.40 and 1.31 for predicting no change", "least_change_taken_as_resolved": "0.65 eV"}, "hole barrier": {"bar": "missed, with an error in a change of substrate of 0.80 eV, against a bar of 0.40 and 1.71 for predicting no change", "least_change_taken_as_resolved": "0.8 eV"}}, "failed": {"a barrier's change between two metals on one substrate": "an error of 0.44 eV, against a bar of 0.40 and 0.38 for predicting no change", "work of separation": "an error in a change of 1.04 J/m², against a bar of 0.45 and 0.54 for predicting no change"}}, "known_limit": "Against measurements of liquid metals on crystals with a gap, this method's works of separation did worse than predicting no change. They are those of ideal, clean faces, and can be many times the measured ones, above all on diamond, SiC and nitrides. Our DFT code often warns that a k-mesh, which is shifted off Γ, lacks the crystal's symmetry. For 107 bulk crystals with that warning, the HSE06 gaps were within 0.1 eV of VASP's. Its effect on the slabs is untested.", "warnings": ["Nothing tests how far the two crystals would react in time, or whether this interface could be grown. Other faces, endings or oxygen contents can give very different values."], "caution": "Some of these results are doubtful; see the notes after them.", "substrate": {"formula": "Au2O3", "space_group": "Fdd2", "lattice_lengths_A": [10.542, 12.862, 3.847], "face": "(110)", "cells_in_the_ending": 1, "outer_planes_before_relaxing": "O, Au at 0.7 Å, AuO₂ at 1.4 Å, AuO₂ at 2.7 Å (the cut goes through a plane of O₂, and leaves it partly filled, with O)", "on_the_relaxed_bare_face": "each element's outermost atom lies at a depth of 0.0 Å for O and 0.4 Å for Au", "hse06_gap_eV": 2.5, "r2scan_rvv10_gap_without_spin_orbit_coupling_eV": 1.28, "spin_orbit_coupling_included": true, "bare_ionisation_energy_eV": 7.28, "bare_electron_affinity_eV": 4.78}, "film": {"formula": "NiAl", "space_group": "Pm-3m", "lattice_lengths_A": [2.857, 2.857, 2.857], "face": "(110)", "cells_in_the_ending": 1, "outer_planes_before_relaxing": "NiAl, NiAl at 2.0 Å", "on_the_relaxed_bare_face": "each element's outermost atom lies at a depth of 0.0 Å for Al and 0.3 Å for Ni", "note": "The lattice lengths are the unstrained crystal's, and the bare levels the strained film's.", "bare_work_function_eV": 4.77}, "fit": "3 cells of NiAl(110) on 1 of Au₂O₃(110), with [1-10] along [001], in 32.0 Å² and 96 atoms; the film is strained by −3.0% and −4.8% in the plane and +1.9% along its normal", "values": {"electron_barrier_eV": 1.0, "hole_barrier_eV": 1.5, "work_of_separation_J_per_m2": 5.16, "shortest_distance_across_A": 1.74, "interface_dipole_eV": -1.01}, "standard_errors": {}, "definitions": {"electron_barrier_eV": "The substrate's conduction edge less the Fermi level.", "hole_barrier_eV": "The Fermi level less the substrate's valence edge.", "work_of_separation_J_per_m2": "The energy to part the interface into two relaxed slabs, with the film still strained.", "shortest_distance_across_A": "The shortest distance between an atom of the substrate and one of the film.", "interface_dipole_eV": "How far joining raises the film's levels against the substrate's, from where a common vacuum level puts them."}, "search": ["the learned potential PET-MAD, with D3's dispersion, relaxed 32 placings, and has a work of separation of 5.09 J/m² for this one", "Au₂O₃ ends, before relaxing and in one cell of its face, in O, Au at 0.7 Å, AuO₂ at 1.4 Å, AuO₂ at 2.7 Å (the cut goes through a plane of O₂, and leaves it partly filled, with O)", "NiAl ends, before relaxing and in one cell of its face, in NiAl, NiAl at 2.0 Å"], "other_endings": [], "bonding": "shortest distance across 1.74 Å (Al–O, the film's atom first); contacts within 1.17 times their covalent radii and 0.7 Å of both atoms' shortest: Al–O 12.5 per nm² at 1.74–1.83 Å, Ni–O 3.1 per nm² at 1.87 Å, Ni–Au 6.3 per nm² at 2.44–2.63 Å", "structure": {"cell_A": [[3.847, 0.0, 0.0], [0.0, 8.315, 0.0], [0.0, 0.0, 50.4]], "symbols": "O Au O Au O O Au O Au O O Au O Au O O Au O Au O O Au O Au O O Au O Au O O Au O Au O O Au O Au O O Au O Au O O Au O Au O O Au O Au O O Au O Au O Ni Al Ni Al Ni Al Ni Al Ni Al Ni Al Ni Al Ni Al Ni Al Ni Al Ni Al Ni Al Ni Al Ni Al Ni Al Ni Al Ni Al Ni Al", "substrate_atoms": 60, "positions_from_the_learned_potential_A": [[0.17, 3.61, 7.09], [0.32, 5.36, 7.99], [3.36, 1.01, 8.24], [2.75, 2.86, 8.41], [2.24, 5.01, 8.46], [0.48, 6.81, 9.48], [0.86, 0.48, 9.6], [1.38, 2.39, 9.86], [1.89, 5.62, 10.42], [2.16, 0.02, 11.04], [3.13, 4.24, 11.06], [1.9, 2.88, 11.77], [1.44, 6.02, 12.32], [0.94, 7.96, 12.53], [0.48, 1.62, 12.59], [2.41, 3.5, 13.64], [2.86, 5.48, 13.7], [3.37, 7.42, 13.93], [3.83, 2.24, 14.44], [0.26, 5.05, 15.15], [1.22, 0.89, 15.15], [3.83, 7.87, 15.86], [3.37, 2.68, 16.37], [2.86, 4.62, 16.61], [2.41, 6.6, 16.67], [0.48, 0.16, 17.71], [0.94, 2.14, 17.77], [1.44, 4.08, 18.01], [1.9, 7.21, 18.52], [2.18, 1.71, 19.23], [3.15, 5.87, 19.23], [1.9, 4.52, 19.94], [1.44, 7.66, 20.45], [0.94, 1.28, 20.68], [0.48, 3.26, 20.74], [2.41, 5.14, 21.79], [2.86, 7.12, 21.85], [3.37, 0.74, 22.09], [3.83, 3.87, 22.59], [0.26, 6.68, 23.3], [1.22, 2.53, 23.3], [3.83, 1.18, 24.02], [3.37, 4.32, 24.52], [2.86, 6.25, 24.76], [2.41, 8.23, 24.82], [0.5, 1.81, 25.84], [0.95, 3.79, 25.91], [1.46, 5.71, 26.21], [1.89, 0.53, 26.66], [2.23, 3.38, 27.31], [3.05, 7.51, 27.51], [1.74, 6.2, 28.17], [1.47, 1.01, 28.52], [1.08, 2.9, 28.81], [0.46, 4.81, 28.97], [1.87, 7.02, 30.06], [2.97, 0.41, 30.17], [0.16, 2.12, 30.47], [3.68, 5.2, 30.93], [1.95, 3.17, 31.96], [1.29, 0.34, 43.1], [3.21, 1.72, 43.31], [3.21, 0.34, 41.1], [1.29, 1.72, 41.14], [1.29, 0.34, 39.09], [3.21, 1.72, 39.08], [3.22, 0.34, 37.14], [1.29, 1.69, 36.99], [1.3, 0.31, 34.31], [3.22, 1.61, 35.0], [3.24, 0.22, 32.78], [1.21, 1.6, 31.83], [1.29, 3.11, 43.1], [3.21, 4.49, 43.31], [3.21, 3.11, 41.1], [1.29, 4.49, 41.14], [1.29, 3.11, 39.09], [3.21, 4.49, 39.08], [3.2, 3.07, 37.02], [1.3, 4.49, 37.03], [1.3, 3.08, 35.0], [3.24, 4.5, 35.02], [3.32, 3.0, 33.22], [1.35, 4.57, 32.85], [1.29, 5.88, 43.1], [3.21, 7.27, 43.31], [3.21, 5.88, 41.1], [1.29, 7.27, 41.14], [1.29, 5.88, 39.09], [3.21, 7.26, 39.08], [3.23, 5.91, 37.03], [1.3, 7.3, 37.0], [1.32, 5.92, 34.98], [3.23, 7.36, 35.05], [3.21, 6.04, 33.17], [1.33, 7.1, 31.8]], "relaxed_positions_A": [[0.17, 3.61, 7.09], [0.32, 5.36, 7.99], [3.36, 1.01, 8.24], [2.75, 2.86, 8.41], [2.24, 5.01, 8.46], [0.48, 6.81, 9.48], [0.86, 0.48, 9.6], [1.38, 2.39, 9.86], [1.89, 5.62, 10.42], [2.16, 0.02, 11.04], [3.13, 4.24, 11.06], [1.9, 2.88, 11.77], [1.44, 6.02, 12.32], [0.94, 7.96, 12.53], [0.48, 1.62, 12.59], [2.41, 3.5, 13.64], [2.86, 5.48, 13.7], [3.37, 7.42, 13.93], [3.83, 2.24, 14.44], [0.26, 5.05, 15.15], [1.22, 0.89, 15.15], [3.83, 7.87, 15.86], [3.37, 2.68, 16.37], [2.86, 4.62, 16.61], [2.41, 6.6, 16.67], [0.48, 0.16, 17.71], [0.94, 2.14, 17.77], [1.44, 4.08, 18.01], [1.9, 7.21, 18.52], [2.18, 1.71, 19.23], [3.15, 5.87, 19.23], [1.9, 4.52, 19.94], [1.44, 7.66, 20.45], [0.94, 1.28, 20.68], [0.48, 3.26, 20.74], [2.41, 5.14, 21.79], [2.86, 7.12, 21.85], [3.37, 0.74, 22.09], [3.83, 3.87, 22.59], [0.26, 6.68, 23.3], [1.22, 2.53, 23.3], [3.83, 1.18, 24.02], [3.37, 4.32, 24.52], [2.86, 6.25, 24.76], [2.41, 8.23, 24.82], [0.5, 1.82, 25.84], [0.95, 3.8, 25.9], [1.47, 5.72, 26.21], [1.88, 0.53, 26.65], [2.22, 3.39, 27.3], [3.04, 7.52, 27.52], [1.75, 6.19, 28.18], [1.43, 1.0, 28.51], [1.07, 2.89, 28.79], [0.49, 4.8, 28.97], [1.91, 7.01, 30.08], [2.96, 0.43, 30.15], [0.12, 2.15, 30.43], [3.67, 5.21, 30.93], [1.94, 3.14, 31.99], [1.3, 0.31, 43.13], [3.23, 1.7, 43.34], [3.23, 0.31, 41.14], [1.3, 1.7, 41.18], [1.3, 0.31, 39.13], [3.23, 1.7, 39.12], [3.22, 0.31, 37.17], [1.29, 1.66, 37.0], [1.31, 0.28, 34.28], [3.23, 1.58, 35.02], [3.25, 0.23, 32.75], [1.16, 1.6, 31.79], [1.3, 3.08, 43.13], [3.23, 4.47, 43.34], [3.23, 3.08, 41.14], [1.3, 4.47, 41.18], [1.3, 3.08, 39.13], [3.23, 4.47, 39.12], [3.2, 3.05, 37.03], [1.3, 4.47, 37.04], [1.3, 3.05, 35.0], [3.23, 4.48, 35.04], [3.33, 2.96, 33.22], [1.33, 4.55, 32.84], [1.3, 5.85, 43.13], [3.23, 7.24, 43.34], [3.23, 5.85, 41.14], [1.3, 7.24, 41.18], [1.3, 5.85, 39.13], [3.23, 7.24, 39.12], [3.23, 5.88, 37.04], [1.3, 7.26, 37.01], [1.31, 5.89, 34.98], [3.23, 7.34, 35.07], [3.18, 6.02, 33.18], [1.34, 7.07, 31.82]], "largest_force_eV_per_A": 0.011}, "notes_on_the_results": {"warnings": ["The slab of Au₂O₃ carries a field, by which its levels are put 0.13 eV lower at the interface than in its middle. The values are less sure for that.", "Alone, the slab of Au₂O₃ has states deep in its gap, as a face that isn't fully reconstructed does. Its bare levels, the dipole and the work may therefore be far from a real surface's, and so may the line-up where the crystals hardly bond.", "The joined cell has rearranged, moving an atom of O in Au₂O₃ by 1.4 Å, and another search could end elsewhere.", "The crystals have begun to react or mix, and the values include that. These atoms have lost at least half of their shortest bonds to their own crystal, and are bonded to the other: 1 Au of Au₂O₃ (from O to Ni) and 1 O of Au₂O₃ (from Au to Al)."]}, "run_times": ["structure search with the learned potential PET-MAD and D3 (96 atoms): 318 s on 16 vCPUs (AMD EPYC).", "r²SCAN+rVV10 potentials and edges of a bulk crystal in our DFT code (10 atoms): 10 s on 16 vCPUs (AMD EPYC).", "HSE06 band edges of a bulk crystal in our DFT code (10 atoms): 13 s on 16 vCPUs (AMD EPYC).", "r²SCAN+rVV10 relaxation of a slab in our DFT code, 3 runs (36 to 96 atoms): 59 to 335 s each on 16 vCPUs (Intel Xeon).", "r²SCAN+rVV10 single point of a slab in our DFT code, 3 runs (36 to 96 atoms): 46 to 234 s each on 16 vCPUs (Intel Xeon)."]}